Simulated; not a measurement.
{"formula": "Zr3Ti3Ga2Si", "space_group": "P-62m", "property": "altermagnetism and spin splitting", "method": {"name": "r²SCAN", "program": "dft", "known_error": "Its classing of a given order agreed with a second analysis for all 137 antiferromagnets in our tests, so it is as sure as the calculated order and structure."}, "caution": "The crystal's structure or ground state is in some doubt; see the notes after the results.", "structure": {"cell": {"a": 7.161, "c": 3.7}, "sites": [["Zr", "3f", 0.3989, 0, 0], ["Ti", "3g", 0.7514, 0, 0.5], ["Ga", "2d", "1/3", "2/3", 0.5], ["Si", "1a", 0, 0, 0]], "relaxed_in": "r²SCAN", "starting_structure": "a guess, made by putting other elements into another crystal's structure, and relaxing or resizing it with learned potentials"}, "values": {"is_altermagnet": false}, "ground_state": {"method": "r²SCAN", "program": "dft", "energy_above_hull_meV_per_atom": 0, "magnetic_order": "antiferromagnetic"}, "notes_on_the_results": {"notes": ["In the calculated order, spins are opposed in all of the Ti–Ti pairs at 3.70 Å. The real crystal's pattern can be another.", "It isn't an altermagnet, since a translation takes one spin's atoms to the other's, which makes the two spins' bands the same at every k-point. None of the orders that were searched is one.", "The remaining notes are on the crystal's structure and ground state.", "Only some starts reach its moments, and DFT often gives such a metal moments that the real one lacks, so this one's may not be real."]}}